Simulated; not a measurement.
{"material": "Pm-3m LaPb₃(110) on Pnma Ca₃AsN(100)", "family": "metals on semiconductors and insulators", "design": {"substrate": "Ca3AsN", "film": "LaPb3", "fit": 1}, "method": "One abrupt interface between two stoichiometric slabs in vacuum, at 0 K, with the film strained to the substrate. Indices are on the axes of each space group's standard setting. Each crystal was relaxed beforehand in r²SCAN+rVV10 in VASP. The learned potential PET-MAD ranked its faces and endings, and with D3 chose the arrangement, and but for magnetic metals and some other magnets set the film's thinning and inner displacements and each slab's far face, which DFT holds as they are. r²SCAN+rVV10 in our DFT code (PAW, 480 eV, dipole correction) relaxed up to 6 Å on each side of the interface, and the same atoms of each slab alone, for up to three pairs of endings. The values are those of the pair with the highest work of separation less the cost of its two cuts, which is the potential's less what the bare slabs gain in DFT. Band edges are those of the unstrained bulk crystals in HSE06, plus any spin–orbit shift from r²SCAN in VASP, lined up by the atoms' potentials in each slab's middle, and followed to the interface along any field there.", "check_against_measurements": {"summary": "The barriers were compared with published measurements on 249 pairs, whatever face was measured and with a pair's two barriers related by its measured gap, and were 0.45 eV off for electrons and 0.53 for holes (root mean square), with the largest misses on wide gaps. Their differences between two substrates under one metal beat predicting none, though for electrons only narrowly without the gaps of over 5 eV, but those between two metals on one substrate didn't: they were 0.44 eV off against 0.38, though 70% of those measured at 0.2 eV or more had the right sign. The works were compared with those of 62 pairs, mostly from liquid drops on ceramics or glass and then raised by 28% (the median by which the solid metals' calculated surface energies exceed their liquids' measured surface tensions), and were 0.76 J/m² too high on average, most of all on nitrides, SiC and diamond, and their differences were worse than predicting none (1.04 against 0.54 J/m²). The dipole is unchecked. Where two metals' barriers were calculated to differ by 0.65 eV or more, the measured difference was typically a third of that, so a ranking of metals is the calculation's, and may not hold in real contacts. The 25 electron barriers that were calculated at 0.6 eV or less, with 1.5 eV or more for holes, were 0.5 eV too low on average. About a fifth of the library was added after this comparison: most of its magnets, ordered alloys and semimetals, every crystal of over 24 atoms, and those with Pr, Nd or a noble gas. Eleven electron barriers with those metals, seven of them Cr's, were then 0.77 eV off, or 0.43 without Cr on BN, which was 2.2 eV too low. Three more were stopped unfinished.", "properties": {"electron barrier": {"bar": "missed, with an error in a change of substrate of 0.63 eV, against a bar of 0.40 and 1.31 for predicting no change", "least_change_taken_as_resolved": "0.65 eV"}, "hole barrier": {"bar": "missed, with an error in a change of substrate of 0.80 eV, against a bar of 0.40 and 1.71 for predicting no change", "least_change_taken_as_resolved": "0.8 eV"}}, "failed": {"a barrier's change between two metals on one substrate": "an error of 0.44 eV, against a bar of 0.40 and 0.38 for predicting no change", "work of separation": "an error in a change of 1.04 J/m², against a bar of 0.45 and 0.54 for predicting no change"}}, "known_limit": "Against measurements of liquid metals on crystals with a gap, this method's works of separation did worse than predicting no change. They are those of ideal, clean faces, and can be many times the measured ones, above all on diamond, SiC and nitrides.", "warnings": ["Nothing tests how far the two crystals would react in time, or whether this interface could be grown. Other faces, endings or oxygen contents can give very different values."], "substrate": {"formula": "Ca3AsN", "space_group": "Pnma", "lattice_lengths_A": [6.69, 9.496, 6.699], "face": "(100)", "cells_in_the_ending": 1, "outer_planes_before_relaxing": "Ca₂, Ca₂As₂N₂ at 1.5 Å, Ca₂ at 2.9 Å", "on_the_relaxed_bare_face": "each element's outermost atom lies at a depth of 0.0 Å for Ca, 1.1 Å for N and 1.3 Å for As", "hse06_gap_eV": 1.63, "r2scan_rvv10_gap_without_spin_orbit_coupling_eV": 1.2, "spin_orbit_coupling_included": true, "bare_ionisation_energy_eV": 2.23, "bare_electron_affinity_eV": 0.6}, "film": {"formula": "LaPb3", "space_group": "Pm-3m", "lattice_lengths_A": [4.921, 4.921, 4.921], "face": "(110)", "cells_in_the_ending": 1, "outer_planes_before_relaxing": "Pb, LaPb at 1.7 Å (the cut goes through a plane of Pb₂, and leaves it partly filled, with Pb)", "on_the_relaxed_bare_face": "each element's outermost atom lies at a depth of 0.0 Å for Pb and 1.7 Å for La", "note": "The lattice lengths are the unstrained crystal's, and the bare levels the strained film's.", "bare_work_function_eV": 3.93}, "fit": "2 cells of LaPb₃(110) on 1 of Ca₃AsN(100), with [1-10] along [001], in 63.6 Å² and 102 atoms; the film is strained by −3.5% and −3.7% in the plane and +5.0% along its normal", "values": {"electron_barrier_eV": 0.96, "hole_barrier_eV": 0.67, "work_of_separation_J_per_m2": 1.36, "shortest_distance_across_A": 2.35, "interface_dipole_eV": 2.37}, "standard_errors": {}, "definitions": {"electron_barrier_eV": "The substrate's conduction edge less the Fermi level.", "hole_barrier_eV": "The Fermi level less the substrate's valence edge.", "work_of_separation_J_per_m2": "The energy to part the interface into two relaxed slabs, with the film still strained.", "shortest_distance_across_A": "The shortest distance between an atom of the substrate and one of the film.", "interface_dipole_eV": "How far joining raises the film's levels against the substrate's, from where a common vacuum level puts them."}, "search": ["the learned potential PET-MAD, with D3's dispersion, relaxed 64 placings of 6 pairs of endings, and has a work of separation of 1.48 J/m² for this one", "Ca₃AsN ends, before relaxing and in one cell of its face, in Ca₂, Ca₂As₂N₂ at 1.5 Å, Ca₂ at 2.9 Å", "LaPb₃ ends, before relaxing and in one cell of its face, in Pb, LaPb at 1.7 Å (the cut goes through a plane of Pb₂, and leaves it partly filled, with Pb)"], "other_endings": ["in the same DFT with Ca₃AsN ending in Ca, Ca at 0.4 Å, Ca₂As₂N₂ at 1.9 Å (the cut goes through a plane of Ca₂, and leaves it partly filled, with Ca), which ranks 0.07 J/m² behind: electron barrier 0.96 eV, hole barrier 0.67 eV, dipole +2.38 eV and work of separation 1.36 J/m², with a bare ionisation energy of 2.22 eV for Ca₃AsN and Pb–N nearest across (its joined cell's furthest atom, of Ca, moved 3.16 Å; less sure, for a rearranged joined cell and a rearranged bare slab)", "in the same DFT with LaPb₃ ending in LaPb, Pb₂ at 1.7 Å, which ranks 0.22 J/m² behind: electron barrier 1.36 eV, hole barrier 0.27 eV, dipole +1.30 eV and work of separation 1.14 J/m², with a bare work function of 3.26 eV for LaPb₃ and La–As nearest across (its joined cell's furthest atom, of Ca, moved 0.38 Å; less sure, for charge in r²SCAN's own bands)"], "bonding": "shortest distance across 2.35 Å (Pb–N, the film's atom first); contacts within 1.17 times their covalent radii and 0.7 Å of both atoms' shortest: Pb–N 3.1 per nm² at 2.35 Å, Pb–Ca 9.4 per nm² at 3.46–3.54 Å, La–Ca 6.3 per nm² at 3.84–3.88 Å", "structure": {"cell_A": [[6.699, 0.0, 0.0], [0.0, 9.496, 0.0], [0.0, 0.0, 50.4]], "symbols": "Ca Ca As Ca N N Ca As Ca Ca Ca Ca As Ca N N Ca As Ca Ca Ca Ca As Ca N N Ca As Ca Ca Ca Ca As Ca N N Ca As Ca Ca Ca Ca As Ca N N Ca As Ca Ca Ca Ca As Ca N N Ca As Ca Ca Ca Ca As Ca N N Ca As Ca Ca Pb La Pb Pb Pb La Pb Pb Pb La Pb Pb Pb La Pb Pb Pb La Pb Pb Pb La Pb Pb Pb La Pb Pb Pb La Pb Pb", "substrate_atoms": 70, "positions_from_the_learned_potential_A": [[1.33, 4.79, 6.69], [1.33, 9.46, 6.69], [0.2, 2.38, 7.99], [3.67, 7.12, 7.8], [3.22, 4.78, 7.85], [3.22, 9.46, 7.84], [3.41, 2.37, 7.88], [0.13, 7.13, 8.06], [5.29, 4.64, 9.2], [5.29, 0.1, 9.2], [1.94, 4.88, 9.81], [1.94, 9.36, 9.81], [3.4, 2.38, 11.1], [6.47, 7.12, 11.17], [6.69, 4.75, 11.18], [6.69, 9.49, 11.18], [0.19, 2.37, 11.17], [3.36, 7.12, 11.3], [4.82, 4.58, 12.63], [4.82, 0.17, 12.63], [1.48, 4.92, 13.03], [1.48, 9.33, 13.03], [6.69, 2.37, 14.42], [3.58, 7.12, 14.47], [3.35, 4.75, 14.5], [3.35, 0.0, 14.5], [3.12, 2.37, 14.53], [0.01, 7.12, 14.59], [5.22, 4.58, 15.98], [5.22, 0.17, 15.98], [1.87, 4.92, 16.38], [1.87, 9.33, 16.38], [3.36, 2.37, 17.76], [6.47, 7.12, 17.82], [0.0, 4.75, 17.85], [0.0, 0.0, 17.85], [0.23, 2.37, 17.88], [3.34, 7.12, 17.93], [4.82, 4.58, 19.32], [4.82, 0.17, 19.32], [1.48, 4.92, 19.72], [1.48, 9.33, 19.72], [6.69, 2.37, 21.11], [3.58, 7.12, 21.16], [3.35, 4.75, 21.19], [3.35, 0.0, 21.19], [3.12, 2.37, 21.22], [0.01, 7.12, 21.28], [5.22, 4.58, 22.67], [5.22, 0.17, 22.67], [1.87, 4.92, 23.07], [1.87, 9.33, 23.07], [3.35, 2.38, 24.45], [6.5, 7.12, 24.5], [0.01, 4.74, 24.52], [0.0, 0.0, 24.52], [0.21, 2.38, 24.51], [3.32, 7.12, 24.61], [4.82, 4.63, 25.95], [4.82, 0.12, 25.94], [1.43, 4.86, 26.43], [1.42, 9.38, 26.43], [6.61, 2.37, 27.6], [3.42, 7.12, 27.86], [3.44, 4.74, 27.87], [3.44, 0.01, 27.86], [3.16, 2.37, 27.87], [6.57, 7.12, 27.69], [5.48, 4.69, 29.18], [5.48, 0.06, 29.18], [5.54, 9.49, 43.71], [3.89, 7.12, 42.02], [0.6, 7.12, 42.63], [2.26, 9.49, 40.38], [5.74, 9.49, 40.51], [0.54, 7.12, 38.63], [3.9, 7.11, 38.59], [5.58, 9.49, 36.84], [2.23, 9.49, 36.84], [3.93, 7.12, 34.97], [0.54, 7.12, 35.05], [2.25, 9.48, 33.37], [5.59, 0.0, 33.12], [0.65, 7.12, 31.56], [3.99, 7.12, 31.28], [2.25, 9.48, 29.87], [5.54, 4.74, 43.71], [3.89, 2.37, 42.02], [0.6, 2.37, 42.63], [2.26, 4.74, 40.38], [5.74, 4.74, 40.51], [0.54, 2.37, 38.63], [3.9, 2.37, 38.59], [5.58, 4.74, 36.84], [2.23, 4.74, 36.84], [3.93, 2.37, 34.96], [0.54, 2.37, 35.06], [2.25, 4.75, 33.37], [5.59, 4.74, 33.12], [0.68, 2.37, 31.6], [4.0, 2.38, 31.28], [2.25, 4.76, 29.87]], "relaxed_positions_A": [[1.33, 4.79, 6.69], [1.33, 9.46, 6.69], [0.2, 2.38, 7.99], [3.67, 7.12, 7.8], [3.22, 4.78, 7.85], [3.22, 9.46, 7.84], [3.41, 2.37, 7.88], [0.13, 7.13, 8.06], [5.29, 4.64, 9.2], [5.29, 0.1, 9.2], [1.94, 4.88, 9.81], [1.94, 9.36, 9.81], [3.4, 2.38, 11.1], [6.47, 7.12, 11.17], [6.69, 4.75, 11.18], [6.69, 9.49, 11.18], [0.19, 2.37, 11.17], [3.36, 7.12, 11.3], [4.82, 4.58, 12.63], [4.82, 0.17, 12.63], [1.48, 4.92, 13.03], [1.48, 9.33, 13.03], [6.69, 2.37, 14.42], [3.58, 7.12, 14.47], [3.35, 4.75, 14.5], [3.35, 0.0, 14.5], [3.12, 2.37, 14.53], [0.01, 7.12, 14.59], [5.22, 4.58, 15.98], [5.22, 0.17, 15.98], [1.87, 4.92, 16.38], [1.87, 9.33, 16.38], [3.36, 2.37, 17.76], [6.47, 7.12, 17.82], [0.0, 4.75, 17.85], [0.0, 0.0, 17.85], [0.23, 2.37, 17.88], [3.34, 7.12, 17.93], [4.82, 4.58, 19.32], [4.82, 0.17, 19.32], [1.48, 4.92, 19.72], [1.48, 9.33, 19.72], [6.69, 2.37, 21.11], [3.58, 7.12, 21.16], [3.35, 4.75, 21.19], [3.35, 0.0, 21.19], [3.12, 2.37, 21.22], [0.01, 7.12, 21.28], [5.22, 4.58, 22.67], [5.22, 0.17, 22.67], [1.87, 4.92, 23.07], [1.87, 9.33, 23.07], [3.35, 2.37, 24.45], [6.5, 7.12, 24.51], [-0.0, 4.74, 24.53], [-0.0, 0.0, 24.53], [0.22, 2.37, 24.53], [3.32, 7.12, 24.62], [4.81, 4.63, 25.95], [4.81, 0.12, 25.95], [1.41, 4.86, 26.44], [1.41, 9.38, 26.44], [6.61, 2.37, 27.62], [3.43, 7.12, 27.86], [3.43, 4.73, 27.86], [3.43, 0.02, 27.86], [3.15, 2.37, 27.89], [6.57, 7.12, 27.71], [5.46, 4.69, 29.2], [5.46, 0.06, 29.2], [5.58, 9.5, 43.73], [3.93, 7.13, 42.04], [0.64, 7.12, 42.64], [2.31, 9.5, 40.39], [5.79, 9.5, 40.53], [0.58, 7.12, 38.65], [3.94, 7.12, 38.6], [5.63, 9.49, 36.85], [2.28, 9.49, 36.85], [3.97, 7.12, 35.01], [0.6, 7.12, 35.09], [2.25, 9.49, 33.38], [5.6, 0.0, 33.19], [0.59, 7.12, 31.61], [3.97, 7.12, 31.3], [2.27, 9.47, 29.91], [5.58, 4.75, 43.73], [3.93, 2.38, 42.04], [0.64, 2.37, 42.64], [2.31, 4.75, 40.39], [5.79, 4.75, 40.53], [0.58, 2.37, 38.65], [3.94, 2.37, 38.6], [5.63, 4.75, 36.85], [2.28, 4.75, 36.85], [3.97, 2.37, 35.01], [0.6, 2.37, 35.09], [2.25, 4.75, 33.38], [5.6, 4.74, 33.19], [0.62, 2.37, 31.64], [3.98, 2.37, 31.3], [2.27, 4.77, 29.91]], "largest_force_eV_per_A": 0.016}, "run_times": ["structure search with the learned potential PET-MAD and D3 (102 atoms): 245 s on 16 vCPUs (AMD EPYC).", "r²SCAN+rVV10 potentials and edges of a bulk crystal in our DFT code (20 atoms): 7 s on 16 vCPUs (AMD EPYC).", "HSE06 band edges of a bulk crystal in our DFT code (20 atoms): 8 s on 60 vCPUs (AMD EPYC).", "r²SCAN+rVV10 relaxation of a slab in our DFT code, 7 runs (32 to 102 atoms): 37 to 713 s each on 16 vCPUs (AMD EPYC).", "r²SCAN+rVV10 single point of a slab in our DFT code, 7 runs (32 to 102 atoms): 29 to 552 s each on 16 vCPUs (AMD EPYC, Intel Xeon)."]}